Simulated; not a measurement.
{"material": "amorphous Ge₁₉As₁₁Se₇₀", "family": "chalcogenide glasses", "design": {"Ge": 19, "As": 11, "Sb": 0, "Si": 0, "Ga": 0, "chalcogens": {"Se": 100}}, "nominal_atomic_percent": {"Ge": 19, "As": 11, "Se": 70.0}, "method": "One small cell of this glass, which a learned potential quenched from the melt. r²SCAN-D3 in the DFT code relaxed the atoms without spin, in a cell whose volume the potential had set, and HSE06 was run on the result. A gap lies between a cell's highest filled and lowest empty levels at Γ. The gap without tail states leaves about four orbitals per hundred atoms out of each band. The formation energy is from the elements' crystals, with no correction. The quench is many orders of magnitude faster than any real melt's, and the glass has no hydrogen or pores, so a deposited film may be denser or lighter. This composition may crystallise or unmix when it is really melted. In tests r²SCAN-D3 lowered the potential's resting cells by 20 to 75 meV/atom, so the potential's structures are approximate.", "check_against_measurements": "None of these values has been checked against measurements.", "atoms_in_the_cell": {"As": 10, "Ge": 15, "Se": 57}, "shows_crystalline_order": false, "formation_energy_ev_per_atom": -0.114, "r2scan_gap_ev": 1.041, "r2scan_gap_without_tail_states_ev": 1.748, "hse06_gap_ev": 1.596, "hse06_gap_without_tail_states_ev": 2.326, "relaxation": {"converged": true, "steps": 23, "energy_change_ev": -1.786, "largest_force_left_ev_per_angstrom": 0.042}, "structure_from_the_learned_potential": {"cubic_cell_side_angstrom": 13.825, "positions_angstrom": {"As": [[4.117, 11.987, 12.52], [12.001, 10.584, 6.033], [9.563, 7.903, 5.222], [7.036, 4.291, 10.575], [13.758, 9.013, 11.941], [11.693, 6.507, 13.205], [0.533, 6.292, 11.256], [8.68, 11.245, 12.794], [9.078, 13.205, 9.981], [2.579, 3.298, 4.106]], "Ge": [[0.84, 10.373, 4.236], [7.991, 12.356, 3.969], [7.351, 7.778, 11.59], [6.637, 4.2, 1.996], [13.621, 4.836, 6.509], [6.604, 0.681, 11.428], [3.556, 8.069, 11.768], [2.33, 9.491, 1.108], [12.424, 3.918, 3.764], [2.0, 13.173, 9.72], [7.412, 6.91, 8.118], [2.627, 0.494, 6.561], [7.657, 9.438, 5.731], [9.82, 5.444, 1.711], [7.388, 1.395, 3.011]], "Se": [[13.294, 4.364, 10.007], [8.3, 11.664, 6.222], [9.426, 0.372, 3.659], [3.704, 7.747, 0.275], [11.121, 8.505, 6.94], [5.774, 5.329, 8.796], [2.898, 5.931, 10.92], [6.709, 12.902, 9.671], [6.752, 3.337, 4.206], [2.025, 4.595, 7.354], [12.786, 2.726, 5.796], [11.371, 7.215, 1.686], [8.271, 10.466, 2.54], [8.595, 8.877, 13.328], [0.692, 13.775, 5.269], [7.611, 2.366, 0.84], [6.172, 8.822, 7.45], [2.959, 6.399, 6.181], [3.519, 2.501, 2.001], [4.417, 4.465, 1.124], [0.51, 10.163, 6.569], [3.726, 5.44, 4.177], [10.093, 11.143, 10.863], [2.448, 13.647, 12.005], [13.598, 12.311, 9.515], [3.468, 11.521, 8.809], [8.957, 7.337, 9.876], [10.069, 3.945, 3.523], [10.383, 11.761, 0.706], [5.934, 13.377, 3.362], [10.204, 0.112, 7.882], [1.794, 12.474, 3.628], [12.54, 0.647, 2.154], [0.04, 5.443, 13.442], [11.484, 13.811, 0.146], [6.426, 5.734, 12.43], [5.317, 2.632, 10.982], [13.391, 5.991, 4.445], [6.461, 9.379, 3.668], [3.369, 11.622, 0.989], [11.756, 1.598, 8.887], [10.233, 4.577, 13.363], [2.062, 1.447, 8.631], [13.323, 2.862, 1.804], [12.362, 10.132, 3.661], [2.263, 8.713, 3.365], [12.291, 5.659, 8.322], [4.141, 12.478, 6.78], [8.922, 1.137, 11.654], [12.647, 0.312, 10.652], [0.031, 9.491, 0.461], [5.508, 9.076, 10.813], [4.069, 2.024, 5.481], [7.629, 6.336, 1.938], [2.004, 9.751, 11.057], [8.563, 5.982, 6.253], [5.796, 13.491, 13.421]]}}, "structure_relaxed_by_dft": {"cubic_cell_side_angstrom": 13.825, "positions_angstrom": {"As": [[3.995, 12.244, 12.645], [11.883, 10.489, 6.095], [9.458, 7.627, 4.995], [7.025, 4.342, 10.52], [0.088, 9.059, 11.884], [12.004, 6.235, 13.241], [0.65, 6.601, 11.235], [8.758, 11.253, 12.691], [8.704, 13.416, 9.832], [2.612, 3.34, 4.248]], "Ge": [[0.742, 10.388, 4.345], [8.169, 12.223, 3.838], [7.399, 7.888, 11.42], [6.736, 4.147, 1.989], [13.476, 4.723, 6.602], [6.421, 0.862, 11.69], [3.751, 8.363, 11.799], [2.372, 9.475, 1.096], [12.472, 3.633, 3.87], [1.776, 13.377, 9.899], [7.242, 6.77, 7.879], [2.545, 0.627, 6.643], [7.538, 9.177, 5.371], [10.037, 5.22, 1.734], [7.58, 1.306, 3.053]], "Se": [[12.962, 4.131, 9.925], [8.451, 11.296, 6.002], [9.636, 0.246, 3.585], [3.9, 7.852, 0.284], [10.919, 8.358, 6.759], [5.716, 5.132, 8.648], [2.932, 6.503, 10.605], [6.324, 13.172, 9.843], [6.799, 3.24, 4.176], [1.884, 4.68, 7.522], [12.576, 2.574, 6.0], [11.636, 6.951, 1.698], [8.266, 10.381, 2.31], [8.946, 8.845, 12.983], [0.646, 0.114, 5.254], [7.82, 2.322, 0.883], [5.959, 8.556, 7.019], [2.73, 6.378, 6.205], [3.522, 2.607, 2.083], [4.525, 4.495, 1.184], [0.399, 9.966, 6.626], [3.798, 5.421, 4.272], [9.713, 11.355, 10.472], [2.38, 0.143, 12.125], [13.325, 12.67, 9.78], [3.01, 11.597, 8.841], [8.792, 7.412, 9.574], [10.14, 3.848, 3.652], [10.73, 11.324, 0.392], [6.1, 13.335, 3.471], [9.578, 0.288, 7.921], [1.816, 12.452, 3.862], [13.234, 0.282, 1.969], [0.477, 5.476, 13.35], [12.432, 12.976, 0.08], [6.489, 5.895, 12.319], [5.255, 2.894, 11.284], [13.496, 5.727, 4.449], [6.322, 9.514, 3.349], [3.298, 11.676, 1.068], [11.558, 2.205, 9.272], [10.569, 4.282, 13.454], [2.044, 1.577, 8.745], [13.465, 2.666, 1.917], [12.271, 10.353, 3.697], [2.187, 8.767, 3.372], [12.088, 5.612, 8.338], [4.023, 12.652, 6.979], [8.802, 1.05, 11.76], [12.259, 0.656, 10.867], [0.099, 9.203, 0.438], [5.664, 9.388, 10.816], [4.108, 2.043, 5.626], [7.877, 6.211, 1.869], [2.152, 10.104, 11.4], [8.534, 5.779, 6.153], [5.614, 13.723, 13.694]]}}, "run_times": ["a learned potential's quench at 0.5 K/ps in LAMMPS, 4 melts to a run, 4 runs (400 atoms): 4,490 to 4,668 s each on 4 vCPUs (AMD EPYC, Intel Xeon).", "a learned potential's quench of 6 small cells in LAMMPS (78 atoms): 162 s on 4 vCPUs (AMD EPYC).", "r²SCAN-D3 relaxation, 6 runs (77 to 82 atoms): 243 to 736 s each on 16 vCPUs (Intel Xeon).", "r²SCAN-D3 single point, 6 runs (77 to 82 atoms): 13 to 27 s each on 16 vCPUs (Intel Xeon).", "HSE06 single point, 6 runs (77 to 82 atoms): 36 to 71 s each on 16 vCPUs (Intel Xeon)."]}